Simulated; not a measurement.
{"material": "amorphous Si₈₃Sr₁₇ oxynitride with 19% N", "family": "silicate, aluminate and oxynitride glasses", "design": {"Al": 0, "Mg": 0, "Sr": 17, "La": 0, "Y": 0, "Sc": 0, "Ta": 0, "Ti": 0, "nitrogen": 19}, "nominal_atomic_percent": {"Si": 31.07, "Sr": 6.36, "O": 50.68, "N": 11.89}, "method": "One small cell of this glass, which a learned potential quenched from the melt. r²SCAN in the DFT code relaxed the atoms without spin, in a cell whose volume the potential had set, and HSE06 was run on the result. A gap lies between a cell's highest filled and lowest empty levels at Γ, so tail and defect states count. The formation energy is from the elements' crystals and O₂ and N₂ molecules, with no correction. The quench is many orders of magnitude faster than any real melt's, and the glass has no hydrogen or pores, so a deposited film may be denser or lighter. This composition may crystallise, unmix or lose nitrogen when it is really melted.", "check_against_measurements": "None of these values has been checked against measurements.", "atoms_in_the_cell": {"N": 10, "O": 42, "Si": 26, "Sr": 5}, "shows_crystalline_order": false, "formation_energy_ev_per_atom": -2.583, "r2scan_gap_ev": 4.305, "hse06_gap_ev": 5.265, "relaxation": {"converged": true, "steps": 11, "energy_change_ev": -0.138, "largest_force_left_ev_per_angstrom": 0.023}, "structure_from_the_learned_potential": {"cubic_cell_side_angstrom": 10.524, "positions_angstrom": {"N": [[9.117, 0.371, 5.912], [0.097, 5.478, 3.333], [7.84, 8.301, 6.871], [6.435, 5.724, 6.81], [0.753, 3.187, 1.951], [1.7, 4.944, 9.41], [1.136, 10.322, 4.732], [9.145, 9.094, 4.319], [2.984, 8.793, 6.262], [3.604, 9.412, 3.648]], "O": [[1.046, 7.496, 10.104], [1.868, 5.254, 5.504], [6.916, 2.823, 3.562], [8.798, 5.692, 8.523], [4.401, 0.41, 7.468], [5.335, 8.102, 0.636], [8.803, 7.329, 2.257], [4.95, 8.538, 8.383], [4.555, 4.597, 5.21], [9.839, 1.143, 3.201], [7.407, 6.995, 4.482], [3.652, 6.792, 4.266], [5.526, 1.9, 9.393], [0.338, 9.79, 9.672], [9.053, 0.85, 8.631], [0.981, 1.872, 8.848], [8.713, 2.913, 6.833], [6.809, 9.0, 2.788], [6.612, 6.819, 9.336], [2.63, 9.439, 8.823], [2.604, 0.735, 2.391], [8.069, 4.877, 2.39], [0.049, 8.838, 6.77], [6.583, 4.246, 9.068], [3.879, 4.955, 7.691], [1.918, 5.693, 1.409], [5.373, 2.943, 6.928], [3.935, 6.542, 9.739], [2.783, 4.408, 3.323], [4.139, 3.95, 10.084], [9.885, 5.74, 5.925], [5.009, 10.405, 1.509], [5.435, 8.22, 5.558], [10.002, 5.722, 0.631], [8.568, 2.546, 1.456], [6.9, 0.969, 7.19], [1.071, 7.592, 4.782], [2.573, 9.219, 0.867], [3.544, 1.401, 4.838], [7.46, 9.594, 0.244], [10.412, 1.134, 0.569], [6.177, 3.428, 1.056]], "Si": [[8.051, 8.146, 3.45], [1.038, 5.921, 0.068], [10.451, 0.861, 9.479], [5.517, 1.555, 7.797], [3.234, 5.265, 4.594], [7.387, 3.373, 2.144], [3.766, 9.426, 7.682], [1.704, 8.964, 10.036], [6.777, 7.353, 6.007], [9.038, 9.128, 6.098], [3.943, 8.26, 4.88], [1.322, 8.897, 5.726], [5.678, 3.387, 10.066], [1.375, 4.593, 2.514], [5.192, 7.54, 9.653], [9.981, 0.115, 4.42], [8.519, 1.364, 7.145], [5.094, 4.556, 6.719], [9.399, 5.819, 2.15], [10.071, 2.074, 1.854], [3.337, 5.129, 9.213], [3.521, 9.919, 2.002], [6.279, 9.325, 1.23], [0.527, 6.067, 4.91], [2.633, 0.387, 4.068], [7.236, 5.602, 8.407]], "Sr": [[0.071, 4.204, 7.706], [8.863, 8.181, 9.375], [5.833, 0.945, 4.602], [8.074, 4.468, 5.044], [2.344, 2.356, 0.29]]}}, "structure_relaxed_by_dft": {"cubic_cell_side_angstrom": 10.524, "positions_angstrom": {"N": [[9.122, 0.369, 5.924], [0.114, 5.491, 3.334], [7.824, 8.297, 6.868], [6.437, 5.737, 6.82], [0.734, 3.195, 1.918], [1.709, 4.938, 9.442], [1.134, 10.338, 4.745], [9.127, 9.093, 4.318], [2.973, 8.791, 6.262], [3.601, 9.385, 3.649]], "O": [[1.104, 7.497, 10.122], [1.857, 5.262, 5.505], [6.95, 2.799, 3.522], [8.794, 5.744, 8.533], [4.4, 0.42, 7.524], [5.308, 8.131, 0.634], [8.784, 7.319, 2.248], [4.93, 8.537, 8.388], [4.551, 4.584, 5.226], [9.823, 1.187, 3.226], [7.401, 7.004, 4.48], [3.637, 6.761, 4.265], [5.582, 1.902, 9.389], [0.31, 9.777, 9.657], [9.036, 0.843, 8.644], [0.942, 1.873, 8.875], [8.731, 2.908, 6.841], [6.819, 9.016, 2.77], [6.609, 6.841, 9.352], [2.607, 9.471, 8.805], [2.628, 0.745, 2.445], [8.121, 4.842, 2.369], [0.02, 8.831, 6.768], [6.602, 4.276, 9.061], [3.861, 5.002, 7.688], [1.962, 5.676, 1.439], [5.374, 2.976, 6.986], [3.937, 6.54, 9.755], [2.767, 4.337, 3.347], [4.151, 3.934, 10.051], [9.871, 5.736, 5.912], [5.015, 10.416, 1.555], [5.415, 8.209, 5.537], [10.045, 5.746, 0.635], [8.569, 2.511, 1.391], [6.899, 0.966, 7.163], [1.065, 7.605, 4.789], [2.572, 9.297, 0.837], [3.616, 1.319, 4.885], [7.432, 9.638, 0.224], [10.444, 1.089, 0.598], [6.187, 3.431, 1.039]], "Si": [[8.046, 8.138, 3.44], [1.087, 5.934, 0.104], [10.426, 0.855, 9.501], [5.536, 1.555, 7.792], [3.22, 5.232, 4.598], [7.415, 3.36, 2.107], [3.761, 9.437, 7.686], [1.688, 8.991, 10.026], [6.761, 7.354, 6.0], [9.016, 9.131, 6.09], [3.917, 8.23, 4.874], [1.298, 8.905, 5.736], [5.698, 3.395, 10.044], [1.372, 4.58, 2.526], [5.184, 7.548, 9.658], [9.972, 0.126, 4.418], [8.52, 1.365, 7.153], [5.088, 4.571, 6.742], [9.42, 5.825, 2.145], [10.065, 2.061, 1.841], [3.337, 5.135, 9.222], [3.507, 9.926, 2.016], [6.269, 9.338, 1.216], [0.516, 6.079, 4.919], [2.657, 0.361, 4.105], [7.24, 5.636, 8.417]], "Sr": [[0.055, 4.213, 7.734], [8.819, 8.218, 9.349], [5.873, 0.813, 4.381], [8.068, 4.431, 5.047], [2.331, 2.344, 0.265]]}}, "run_times": ["a learned potential's quench at 7 K/ps in LAMMPS, 4 melts to a run, 4 runs (401 to 403 atoms): 2,801 to 2,922 s each on 4 vCPUs (Intel Xeon).", "a learned potential's quench of 6 small cells in LAMMPS (80 atoms): 290 s on 4 vCPUs (AMD EPYC).", "r²SCAN relaxation, 6 runs (80 to 85 atoms): 35 to 86 s each on 16 vCPUs (Intel Xeon).", "r²SCAN single point, 6 runs (80 to 85 atoms): 8 to 16 s each on 16 vCPUs (Intel Xeon).", "HSE06 single point, 6 runs (80 to 85 atoms): 19 to 34 s each on 16 vCPUs (Intel Xeon)."]}